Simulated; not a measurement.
{"series": "Local modes of N_i–N_i in 4H-SiC, by charge", "what_changes": "the charge", "about": "These values are gathered from the members' own records, and the series may have further members that aren't given here. A pair of members is compared in the methods that have both. The methods disagree on it if two put it in opposite orders, each by more than any stated margin, and it's otherwise too close to tell if one is within that margin. Signs are counted likewise. A percentage is null where the mean size is within the margin. Agreement between methods doesn't show that they're right.", "quantities": [{"quantity": "the harmonic wavenumber of the highest local vibrational mode of the defect's light atoms and their neighbours, in cm⁻¹", "methods_and_checks": ["Plane-wave PAW DFT in VASP, by finite displacements, in cells of 64 to 224 sites. Each method relaxes the defect itself, on one fixed lattice. A mode counts as local only outside the host's phonon bands, so a defect with none may still vibrate faster than one whose mode lies in a gap between them. Another method's value is for the mode that is highest in r²SCAN, though it may not be that method's own highest. It's r²SCAN's value times their ratio, which may be from a smaller cell or fewer k-points. A small v is a vacancy. For modes of heavier atoms, r²SCAN passed a check against 45 measured lines in semiconductors, with none in an oxide. It found no mode for one. Its harmonic values of the rest were 2.0% off on average and 9% at worst, and its changes between defects in one host were 8% off, with the right sign in 269 of the 270 that were over 3%. HSE06 was about 2% off, and PBEsol and RPBE 3 to 4% too low."], "members": [{"member": "-2", "note": "In r²SCAN it lies 30% above the host's phonon bands. The light atom with the largest share is N (66%), which is nearest to C at 1.44 Å and Si at 1.68 Å.", "r²SCAN": 1241.0, "HSE06": 1271.0, "PBEsol": 1229.0, "RPBE": 1223.0}, {"member": "0", "note": "In r²SCAN it lies 40% above the host's phonon bands. The light atom with the largest share is N (59%), which is nearest to C at 1.43 Å and Si at 1.65 Å.", "r²SCAN": 1339.0, "HSE06": 1362.0, "PBEsol": 1312.0, "RPBE": 1305.0}], "agreement": {"margin": 10.0, "all methods": {"on_each_member's_sign": {"agree": 2, "disagree": 0}, "on_each_pair's_order": {"agree": 1, "disagree": 0}}, "HSE06 against r²SCAN": {"on_each_member's_sign": {"agree": 2, "disagree": 0}, "on_each_pair's_order": {"agree": 1, "disagree": 0}, "mean_difference": 26.5, "mean_absolute_difference_as_percent_of_the_mean_size": 2.1, "mean_absolute_difference_in_changes_between_members_as_percent_of_their_mean_size": 7.1}, "PBEsol against r²SCAN": {"on_each_member's_sign": {"agree": 2, "disagree": 0}, "on_each_pair's_order": {"agree": 1, "disagree": 0}, "mean_difference": -19.5, "mean_absolute_difference_as_percent_of_the_mean_size": 1.5, "mean_absolute_difference_in_changes_between_members_as_percent_of_their_mean_size": 15.3}, "RPBE against r²SCAN": {"on_each_member's_sign": {"agree": 2, "disagree": 0}, "on_each_pair's_order": {"agree": 1, "disagree": 0}, "mean_difference": -26.0, "mean_absolute_difference_as_percent_of_the_mean_size": 2.0, "mean_absolute_difference_in_changes_between_members_as_percent_of_their_mean_size": 16.3}}}]}